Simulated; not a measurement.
{"material": "R-3m Bi₃Se₄(0001) on Fd-3m La₂Hf₂O₇(110)", "family": "metals on semiconductors and insulators", "design": {"substrate": "La2Hf2O7", "film": "Bi3Se4", "fit": 1}, "method": "One abrupt interface between two stoichiometric slabs in vacuum, at 0 K, with the film strained to the substrate. Indices are on the axes of each space group's standard setting. Each crystal was relaxed beforehand in r²SCAN+rVV10 in VASP. The learned potential PET-MAD ranked its faces and endings, and with D3 chose the arrangement, and but for magnetic metals and some other magnets set the film's thinning and inner displacements and each slab's far face, which DFT holds as they are. r²SCAN+rVV10 in our DFT code (PAW, 480 eV, dipole correction) relaxed up to 6 Å on each side of the interface, and the same atoms of each slab alone, for up to three pairs of endings. The values are those of the pair with the highest work of separation less the cost of its two cuts, which is the potential's less what the bare slabs gain in DFT. Band edges are those of the unstrained bulk crystals in HSE06, plus any spin–orbit shift from r²SCAN in VASP, lined up by the atoms' potentials in each slab's middle, and followed to the interface along any field there.", "check_against_measurements": {"summary": "The barriers were compared with published measurements on 249 pairs, whatever face was measured and with a pair's two barriers related by its measured gap, and were 0.45 eV off for electrons and 0.53 for holes (root mean square), with the largest misses on wide gaps. Their differences between two substrates under one metal beat predicting none, though for electrons only narrowly without the gaps of over 5 eV, but those between two metals on one substrate didn't: they were 0.44 eV off against 0.38, though 70% of those measured at 0.2 eV or more had the right sign. The works were compared with those of 62 pairs, mostly from liquid drops on ceramics or glass and then raised by 28% (the median by which the solid metals' calculated surface energies exceed their liquids' measured surface tensions), and were 0.76 J/m² too high on average, most of all on nitrides, SiC and diamond, and their differences were worse than predicting none (1.04 against 0.54 J/m²). The dipole is unchecked. Where two metals' barriers were calculated to differ by 0.65 eV or more, the measured difference was typically a third of that, so a ranking of metals is the calculation's, and may not hold in real contacts. The 25 electron barriers that were calculated at 0.6 eV or less, with 1.5 eV or more for holes, were 0.5 eV too low on average. About a fifth of the library was added after this comparison: most of its magnets, ordered alloys and semimetals, every crystal of over 24 atoms, and those with Pr, Nd or a noble gas. Eleven electron barriers with those metals, seven of them Cr's, were then 0.77 eV off, or 0.43 without Cr on BN, which was 2.2 eV too low. Three more were stopped unfinished.", "properties": {"electron barrier": {"bar": "missed, with an error in a change of substrate of 0.63 eV, against a bar of 0.40 and 1.31 for predicting no change", "least_change_taken_as_resolved": "0.65 eV"}, "hole barrier": {"bar": "missed, with an error in a change of substrate of 0.80 eV, against a bar of 0.40 and 1.71 for predicting no change", "least_change_taken_as_resolved": "0.8 eV"}}, "failed": {"a barrier's change between two metals on one substrate": "an error of 0.44 eV, against a bar of 0.40 and 0.38 for predicting no change", "work of separation": "an error in a change of 1.04 J/m², against a bar of 0.45 and 0.54 for predicting no change"}}, "known_limit": "Against measurements of liquid metals on crystals with a gap, this method's works of separation did worse than predicting no change. They are those of ideal, clean faces, and can be many times the measured ones, above all on diamond, SiC and nitrides. Our DFT code often warns that a k-mesh, which is shifted off Γ, lacks the crystal's symmetry. For 107 bulk crystals with that warning, the HSE06 gaps were within 0.1 eV of VASP's. Its effect on the slabs is untested.", "warnings": ["Nothing tests how far the two crystals would react in time, or whether this interface could be grown. Other faces, endings or oxygen contents can give very different values."], "caution": "Some of these results are doubtful; see the notes after them.", "substrate": {"formula": "La2Hf2O7", "space_group": "Fd-3m", "lattice_lengths_A": [10.736, 10.736, 10.736], "face": "(110)", "cells_in_the_ending": 1, "outer_planes_before_relaxing": "O₂, LaHf at 0.3 Å, O₂ at 0.7 Å, La₂Hf₂O₆ at 2.2 Å (the cut goes through a plane of O₄, and leaves it partly filled, with O₂)", "on_the_relaxed_bare_face": "each element's outermost atom lies at a depth of 0.0 Å for O, 0.2 Å for La and 0.3 Å for Hf", "hse06_gap_eV": 5.9, "r2scan_rvv10_gap_without_spin_orbit_coupling_eV": 4.76, "spin_orbit_coupling_included": true, "bare_ionisation_energy_eV": 6.66, "bare_electron_affinity_eV": 0.76}, "film": {"formula": "Bi3Se4", "space_group": "R-3m", "lattice_lengths_A": [4.327, 4.327, 37.874], "face": "(0001)", "cells_in_the_ending": 1, "outer_planes_before_relaxing": "Se, Bi at 1.4 Å", "on_the_relaxed_bare_face": "each element's outermost atom lies at a depth of 0.0 Å for Se and 1.4 Å for Bi", "note": "The lattice lengths are the unstrained crystal's, and the bare levels the strained film's.", "bare_work_function_eV": 4.67}, "fit": "10 cells of Bi₃Se₄(0001) on 2 of La₂Hf₂O₇(110), with [10-10] along [1-10], in 163.0 Å² and 290 atoms; the film is strained by +1.3% and −0.8% in the plane and −0.4% along its normal", "values": {"electron_barrier_eV": 3.89, "hole_barrier_eV": 2.01, "work_of_separation_J_per_m2": 0.28, "shortest_distance_across_A": 2.98, "interface_dipole_eV": 0.02}, "standard_errors": {}, "definitions": {"electron_barrier_eV": "The substrate's conduction edge less the Fermi level.", "hole_barrier_eV": "The Fermi level less the substrate's valence edge.", "work_of_separation_J_per_m2": "The energy to part the interface into two relaxed slabs, with the film still strained.", "shortest_distance_across_A": "The shortest distance between an atom of the substrate and one of the film.", "interface_dipole_eV": "How far joining raises the film's levels against the substrate's, from where a common vacuum level puts them."}, "search": ["the learned potential PET-MAD, with D3's dispersion, relaxed 32 placings, and has a work of separation of 0.30 J/m² for this one", "La₂Hf₂O₇ ends, before relaxing and in one cell of its face, in O₂, LaHf at 0.3 Å, O₂ at 0.7 Å, La₂Hf₂O₆ at 2.2 Å (the cut goes through a plane of O₄, and leaves it partly filled, with O₂)", "Bi₃Se₄ ends, before relaxing and in one cell of its face, in Se, Bi at 1.4 Å"], "other_endings": [], "bonding": "shortest distance across 2.98 Å (Se–Hf, the film's atom first); contacts within 1.17 times their covalent radii and 0.7 Å of both atoms' shortest: Se–Hf 1.2 per nm² at 2.98–3.05 Å, Se–La 1.2 per nm² at 3.14–3.16 Å", "structure": {"cell_A": [[7.592, 0.0, 0.0], [0.0, 21.473, 0.0], [0.0, 0.0, 44.8]], "symbols": "O O La Hf O O La La Hf Hf O O O O O O O O O O La La Hf Hf O O O O La La Hf Hf O O O O O O O O O O La La Hf Hf O O O O La La Hf Hf O O O O O O O O O O La La Hf Hf O O O O La La Hf Hf O O O O O O O O O O La La Hf Hf O O O O La La Hf Hf O O O O O O O O La Hf O O O O La Hf O O La La Hf Hf O O O O O O O O O O La La Hf Hf O O O O La La Hf Hf O O O O O O O O O O La La Hf Hf O O O O La La Hf Hf O O O O O O O O O O La La Hf Hf O O O O La La Hf Hf O O O O O O O O O O La La Hf Hf O O O O La La Hf Hf O O O O O O O O La Hf O O Se Bi Se Bi Se Bi Se Se Bi Se Bi Se Bi Se Se Bi Se Bi Se Bi Se Se Bi Se Bi Se Bi Se Se Bi Se Bi Se Bi Se Se Bi Se Bi Se Bi Se Se Bi Se Bi Se Bi Se Se Bi Se Bi Se Bi Se Se Bi Se Bi Se Bi Se Se Bi Se Bi Se Bi Se", "substrate_atoms": 220, "positions_from_the_learned_potential_A": [[5.9, 8.11, 6.55], [1.69, 8.11, 6.54], [3.79, 9.57, 6.75], [7.59, 9.23, 6.89], [1.48, 0.01, 7.1], [6.12, 0.01, 7.1], [1.92, 6.7, 8.51], [5.67, 6.7, 8.51], [1.8, 1.2, 8.7], [5.79, 1.2, 8.7], [3.79, 8.3, 8.57], [0.0, 5.51, 8.65], [0.0, 2.12, 8.63], [3.8, 0.72, 8.38], [0.0, 8.55, 8.7], [3.8, 5.18, 8.62], [1.58, 10.7, 10.21], [2.26, 2.7, 10.07], [5.34, 2.7, 10.07], [6.01, 10.7, 10.21], [7.59, 4.04, 10.37], [3.8, 9.26, 10.61], [7.59, 9.32, 10.6], [3.79, 4.1, 10.39], [6.01, 8.07, 10.88], [5.35, 5.36, 10.89], [2.24, 5.36, 10.89], [1.58, 8.07, 10.88], [5.69, 1.34, 12.42], [1.9, 1.34, 12.42], [5.69, 6.71, 12.42], [1.9, 6.71, 12.42], [7.59, 2.68, 12.42], [3.8, 10.74, 12.42], [3.8, 7.57, 12.42], [0.0, 5.85, 12.42], [3.8, 3.16, 12.42], [0.0, 10.26, 12.42], [5.35, 5.37, 13.97], [6.03, 8.05, 13.97], [1.56, 8.05, 13.97], [2.24, 5.37, 13.97], [3.8, 9.39, 14.31], [0.0, 4.03, 14.31], [3.8, 4.03, 14.31], [0.0, 9.39, 14.31], [2.24, 2.68, 14.65], [1.56, 10.74, 14.65], [6.03, 10.74, 14.65], [5.35, 2.68, 14.65], [1.9, 6.71, 16.21], [5.69, 6.71, 16.21], [1.9, 1.34, 16.21], [5.69, 1.34, 16.21], [3.8, 8.05, 16.21], [0.0, 5.37, 16.21], [0.0, 2.2, 16.21], [3.8, 0.48, 16.21], [0.0, 8.53, 16.21], [3.8, 4.89, 16.21], [1.56, 0.0, 17.77], [2.24, 2.68, 17.77], [5.35, 2.68, 17.77], [6.03, 0.0, 17.77], [0.0, 4.03, 18.11], [3.8, 9.39, 18.11], [0.0, 9.39, 18.11], [3.8, 4.03, 18.11], [6.03, 8.05, 18.45], [5.35, 5.37, 18.45], [2.24, 5.37, 18.45], [1.56, 8.05, 18.45], [5.67, 1.43, 20.0], [1.94, 1.44, 20.01], [5.71, 6.66, 20.0], [1.89, 6.66, 20.0], [7.59, 2.72, 20.03], [3.8, 0.02, 19.98], [3.8, 7.56, 19.98], [0.0, 5.86, 19.95], [3.8, 3.17, 20.02], [0.0, 10.28, 20.0], [5.36, 5.34, 21.52], [6.03, 8.06, 21.51], [1.56, 8.06, 21.51], [2.23, 5.35, 21.53], [3.8, 9.24, 21.74], [7.58, 4.03, 22.1], [3.8, 4.1, 22.06], [7.59, 9.33, 21.82], [2.24, 2.71, 22.31], [1.62, 21.44, 22.19], [5.98, 21.43, 22.2], [5.35, 2.71, 22.32], [1.93, 6.71, 23.88], [5.67, 6.71, 23.89], [1.81, 1.22, 23.69], [5.78, 1.2, 23.7], [3.8, 8.24, 23.74], [0.0, 5.48, 23.8], [7.59, 2.14, 23.77], [3.79, 0.88, 24.07], [7.59, 8.54, 23.72], [3.8, 5.15, 23.81], [1.5, 0.03, 25.28], [6.08, 0.0, 25.28], [3.77, 9.53, 25.64], [7.58, 9.2, 25.57], [5.86, 8.06, 25.81], [1.75, 8.06, 25.79], [5.9, 18.84, 6.55], [1.69, 18.85, 6.54], [3.79, 20.31, 6.75], [7.59, 19.97, 6.89], [1.48, 10.75, 7.1], [6.12, 10.75, 7.1], [1.92, 17.43, 8.51], [5.67, 17.43, 8.51], [1.8, 11.94, 8.7], [5.79, 11.94, 8.7], [3.79, 19.04, 8.57], [0.0, 16.24, 8.65], [0.0, 12.86, 8.63], [3.8, 11.46, 8.38], [0.0, 19.28, 8.7], [3.8, 15.92, 8.62], [1.58, 21.44, 10.21], [2.26, 13.44, 10.07], [5.34, 13.44, 10.07], [6.01, 21.44, 10.21], [7.59, 14.78, 10.37], [3.8, 19.99, 10.61], [7.59, 20.06, 10.6], [3.79, 14.83, 10.39], [6.01, 18.81, 10.88], [5.35, 16.1, 10.89], [2.24, 16.1, 10.89], [1.58, 18.81, 10.88], [5.69, 12.08, 12.42], [1.9, 12.08, 12.42], [5.69, 17.45, 12.42], [1.9, 17.45, 12.42], [7.59, 13.42, 12.42], [3.8, 21.47, 12.42], [3.8, 18.31, 12.42], [0.0, 16.59, 12.42], [3.8, 13.9, 12.42], [0.0, 20.99, 12.42], [5.35, 16.1, 13.97], [6.03, 18.79, 13.97], [1.56, 18.79, 13.97], [2.24, 16.1, 13.97], [3.8, 20.13, 14.31], [0.0, 14.76, 14.31], [3.8, 14.76, 14.31], [0.0, 20.13, 14.31], [2.24, 13.42, 14.65], [1.56, 21.47, 14.65], [6.03, 21.47, 14.65], [5.35, 13.42, 14.65], [1.9, 17.45, 16.21], [5.69, 17.45, 16.21], [1.9, 12.08, 16.21], [5.69, 12.08, 16.21], [3.8, 18.79, 16.21], [0.0, 16.1, 16.21], [0.0, 12.94, 16.21], [3.8, 11.22, 16.21], [0.0, 19.27, 16.21], [3.8, 15.62, 16.21], [1.56, 10.74, 17.77], [2.24, 13.42, 17.77], [5.35, 13.42, 17.77], [6.03, 10.74, 17.77], [0.0, 14.76, 18.11], [3.8, 20.13, 18.11], [0.0, 20.13, 18.11], [3.8, 14.76, 18.11], [6.03, 18.79, 18.45], [5.35, 16.1, 18.45], [2.24, 16.1, 18.45], [1.56, 18.79, 18.45], [5.65, 12.19, 20.03], [1.93, 12.18, 20.03], [5.71, 17.39, 20.01], [1.89, 17.39, 20.01], [7.59, 13.47, 20.06], [3.79, 10.78, 19.97], [3.8, 18.3, 19.99], [0.0, 16.61, 19.95], [3.79, 13.91, 20.04], [7.59, 21.02, 20.0], [5.37, 16.06, 21.52], [6.03, 18.78, 21.54], [1.57, 18.79, 21.54], [2.23, 16.08, 21.53], [3.8, 19.97, 21.77], [7.59, 14.77, 22.15], [3.8, 14.86, 22.1], [0.0, 20.07, 21.82], [2.25, 13.45, 22.38], [1.61, 10.7, 22.22], [5.98, 10.7, 22.21], [5.34, 13.45, 22.38], [1.92, 17.51, 23.93], [5.69, 17.51, 23.96], [1.81, 11.92, 23.74], [5.78, 11.92, 23.74], [3.81, 19.08, 23.84], [0.01, 16.27, 23.82], [7.59, 12.86, 23.82], [3.79, 11.53, 24.11], [0.01, 19.34, 23.73], [3.8, 15.97, 23.82], [1.46, 10.7, 25.31], [6.14, 10.7, 25.3], [3.73, 20.43, 25.68], [7.59, 20.01, 25.6], [5.97, 18.81, 25.89], [1.7, 18.88, 25.87], [4.02, 14.8, 38.26], [2.76, 12.65, 36.87], [1.46, 14.8, 34.89], [0.17, 12.66, 33.27], [2.72, 12.71, 31.69], [1.44, 14.83, 29.63], [0.15, 12.69, 28.24], [4.02, 19.09, 38.26], [2.76, 16.95, 36.87], [1.46, 19.1, 34.89], [0.17, 16.95, 33.27], [2.71, 16.92, 31.66], [1.34, 18.99, 29.71], [0.15, 16.88, 28.18], [0.23, 16.94, 38.26], [6.55, 14.8, 36.87], [5.25, 16.95, 34.89], [3.97, 14.8, 33.27], [6.52, 14.82, 31.62], [5.3, 16.86, 29.66], [3.99, 14.8, 28.23], [4.02, 1.91, 38.26], [2.76, 21.24, 36.87], [1.46, 1.92, 34.89], [0.17, 21.25, 33.27], [2.65, 21.25, 31.65], [1.46, 1.96, 29.62], [0.08, 21.13, 28.39], [0.23, 21.24, 38.26], [6.55, 19.09, 36.87], [5.25, 21.24, 34.89], [3.97, 19.1, 33.27], [6.46, 19.08, 31.67], [5.16, 21.26, 29.78], [3.88, 19.08, 28.52], [4.02, 6.21, 38.26], [2.76, 4.06, 36.87], [1.46, 6.21, 34.89], [0.17, 4.07, 33.27], [2.68, 4.07, 31.53], [1.5, 6.17, 29.59], [0.19, 4.08, 28.19], [0.23, 4.06, 38.26], [6.55, 1.91, 36.87], [5.25, 4.07, 34.89], [3.97, 1.92, 33.27], [6.5, 1.96, 31.62], [5.26, 4.09, 29.57], [3.92, 1.81, 28.19], [4.02, 10.5, 38.26], [2.76, 8.36, 36.87], [1.46, 10.51, 34.89], [0.17, 8.36, 33.27], [2.66, 8.35, 31.67], [1.32, 10.62, 29.81], [0.06, 8.54, 28.44], [0.23, 8.36, 38.26], [6.55, 6.21, 36.87], [5.25, 8.36, 34.89], [3.97, 6.22, 33.27], [6.47, 6.16, 31.58], [5.17, 8.31, 29.73], [3.94, 6.23, 28.16], [0.23, 12.65, 38.26], [6.55, 10.5, 36.87], [5.25, 12.66, 34.89], [3.97, 10.51, 33.27], [6.45, 10.52, 31.67], [5.29, 12.77, 29.72], [3.89, 10.59, 28.56]], "relaxed_positions_A": [[5.9, 8.11, 6.55], [1.69, 8.11, 6.54], [3.79, 9.57, 6.75], [7.59, 9.23, 6.89], [1.48, 0.01, 7.1], [6.12, 0.01, 7.1], [1.92, 6.7, 8.51], [5.67, 6.7, 8.51], [1.8, 1.2, 8.7], [5.79, 1.2, 8.7], [3.79, 8.3, 8.57], [0.0, 5.51, 8.65], [0.0, 2.12, 8.63], [3.8, 0.72, 8.38], [0.0, 8.55, 8.7], [3.8, 5.18, 8.62], [1.58, 10.7, 10.21], [2.26, 2.7, 10.07], [5.34, 2.7, 10.07], [6.01, 10.7, 10.21], [7.59, 4.04, 10.37], [3.8, 9.26, 10.61], [7.59, 9.32, 10.6], [3.79, 4.1, 10.39], [6.01, 8.07, 10.88], [5.35, 5.36, 10.89], [2.24, 5.36, 10.89], [1.58, 8.07, 10.88], [5.69, 1.34, 12.42], [1.9, 1.34, 12.42], [5.69, 6.71, 12.42], [1.9, 6.71, 12.42], [7.59, 2.68, 12.42], [3.8, 10.74, 12.42], [3.8, 7.57, 12.42], [0.0, 5.85, 12.42], [3.8, 3.16, 12.42], [0.0, 10.26, 12.42], [5.35, 5.37, 13.97], [6.03, 8.05, 13.97], [1.56, 8.05, 13.97], [2.24, 5.37, 13.97], [3.8, 9.39, 14.31], [0.0, 4.03, 14.31], [3.8, 4.03, 14.31], [0.0, 9.39, 14.31], [2.24, 2.68, 14.65], [1.56, 10.74, 14.65], [6.03, 10.74, 14.65], [5.35, 2.68, 14.65], [1.9, 6.71, 16.21], [5.69, 6.71, 16.21], [1.9, 1.34, 16.21], [5.69, 1.34, 16.21], [3.8, 8.05, 16.21], [0.0, 5.37, 16.21], [0.0, 2.2, 16.21], [3.8, 0.48, 16.21], [0.0, 8.53, 16.21], [3.8, 4.89, 16.21], [1.56, 0.0, 17.77], [2.24, 2.68, 17.77], [5.35, 2.68, 17.77], [6.03, 0.0, 17.77], [0.0, 4.03, 18.11], [3.8, 9.39, 18.11], [0.0, 9.39, 18.11], [3.8, 4.03, 18.11], [6.03, 8.05, 18.45], [5.35, 5.37, 18.45], [2.24, 5.37, 18.45], [1.56, 8.05, 18.45], [5.67, 1.43, 19.99], [1.93, 1.43, 19.99], [5.71, 6.66, 20.0], [1.89, 6.66, 20.0], [7.59, 2.72, 20.04], [3.8, 0.02, 20.0], [3.8, 7.56, 19.99], [-0.0, 5.86, 19.97], [3.79, 3.18, 20.03], [0.0, 10.29, 20.01], [5.36, 5.35, 21.54], [6.03, 8.05, 21.52], [1.56, 8.05, 21.52], [2.23, 5.36, 21.54], [3.8, 9.25, 21.75], [7.58, 4.03, 22.09], [3.8, 4.1, 22.06], [7.59, 9.33, 21.81], [2.23, 2.72, 22.32], [1.61, 21.43, 22.22], [5.98, 21.43, 22.22], [5.35, 2.71, 22.33], [1.92, 6.7, 23.86], [5.67, 6.71, 23.87], [1.8, 1.23, 23.69], [5.78, 1.22, 23.7], [3.8, 8.24, 23.77], [-0.0, 5.48, 23.82], [7.58, 2.14, 23.8], [3.79, 0.88, 24.09], [7.59, 8.54, 23.72], [3.8, 5.15, 23.82], [1.5, 0.04, 25.3], [6.08, 0.01, 25.3], [3.77, 9.55, 25.62], [7.58, 9.22, 25.55], [5.87, 8.08, 25.85], [1.73, 8.08, 25.84], [5.9, 18.84, 6.55], [1.69, 18.85, 6.54], [3.79, 20.31, 6.75], [7.59, 19.97, 6.89], [1.48, 10.75, 7.1], [6.12, 10.75, 7.1], [1.92, 17.43, 8.51], [5.67, 17.43, 8.51], [1.8, 11.94, 8.7], [5.79, 11.94, 8.7], [3.79, 19.04, 8.57], [0.0, 16.24, 8.65], [0.0, 12.86, 8.63], [3.8, 11.46, 8.38], [0.0, 19.28, 8.7], [3.8, 15.92, 8.62], [1.58, 21.44, 10.21], [2.26, 13.44, 10.07], [5.34, 13.44, 10.07], [6.01, 21.44, 10.21], [7.59, 14.78, 10.37], [3.8, 19.99, 10.61], [7.59, 20.06, 10.6], [3.79, 14.83, 10.39], [6.01, 18.81, 10.88], [5.35, 16.1, 10.89], [2.24, 16.1, 10.89], [1.58, 18.81, 10.88], [5.69, 12.08, 12.42], [1.9, 12.08, 12.42], [5.69, 17.45, 12.42], [1.9, 17.45, 12.42], [7.59, 13.42, 12.42], [3.8, 21.47, 12.42], [3.8, 18.31, 12.42], [0.0, 16.59, 12.42], [3.8, 13.9, 12.42], [0.0, 20.99, 12.42], [5.35, 16.1, 13.97], [6.03, 18.79, 13.97], [1.56, 18.79, 13.97], [2.24, 16.1, 13.97], [3.8, 20.13, 14.31], [0.0, 14.76, 14.31], [3.8, 14.76, 14.31], [0.0, 20.13, 14.31], [2.24, 13.42, 14.65], [1.56, 21.47, 14.65], [6.03, 21.47, 14.65], [5.35, 13.42, 14.65], [1.9, 17.45, 16.21], [5.69, 17.45, 16.21], [1.9, 12.08, 16.21], [5.69, 12.08, 16.21], [3.8, 18.79, 16.21], [0.0, 16.1, 16.21], [0.0, 12.94, 16.21], [3.8, 11.22, 16.21], [0.0, 19.27, 16.21], [3.8, 15.62, 16.21], [1.56, 10.74, 17.77], [2.24, 13.42, 17.77], [5.35, 13.42, 17.77], [6.03, 10.74, 17.77], [0.0, 14.76, 18.11], [3.8, 20.13, 18.11], [0.0, 20.13, 18.11], [3.8, 14.76, 18.11], [6.03, 18.79, 18.45], [5.35, 16.1, 18.45], [2.24, 16.1, 18.45], [1.56, 18.79, 18.45], [5.66, 12.18, 20.01], [1.92, 12.18, 20.0], [5.71, 17.39, 20.01], [1.89, 17.39, 20.0], [7.59, 13.47, 20.07], [3.79, 10.78, 19.99], [3.8, 18.3, 20.0], [0.0, 16.61, 19.96], [3.79, 13.93, 20.05], [7.59, 21.02, 20.01], [5.37, 16.08, 21.55], [6.03, 18.78, 21.54], [1.56, 18.78, 21.55], [2.22, 16.09, 21.55], [3.8, 19.98, 21.77], [7.59, 14.77, 22.14], [3.8, 14.86, 22.09], [-0.0, 20.07, 21.81], [2.26, 13.45, 22.39], [1.6, 10.7, 22.23], [5.99, 10.7, 22.23], [5.33, 13.45, 22.39], [1.92, 17.5, 23.91], [5.68, 17.5, 23.93], [1.81, 11.93, 23.73], [5.78, 11.93, 23.73], [3.8, 19.07, 23.86], [0.01, 16.26, 23.84], [7.59, 12.86, 23.82], [3.79, 11.52, 24.1], [0.0, 19.33, 23.74], [3.8, 15.96, 23.83], [1.46, 10.72, 25.32], [6.13, 10.72, 25.31], [3.74, 20.43, 25.65], [7.58, 20.01, 25.58], [5.98, 18.82, 25.93], [1.68, 18.88, 25.92], [4.06, 14.81, 38.24], [2.79, 12.67, 36.86], [1.49, 14.82, 34.88], [0.21, 12.67, 33.26], [2.71, 12.72, 31.7], [1.43, 14.83, 29.61], [0.12, 12.69, 28.28], [4.06, 19.11, 38.24], [2.79, 16.96, 36.86], [1.49, 19.11, 34.88], [0.21, 16.97, 33.26], [2.7, 16.94, 31.67], [1.37, 19.04, 29.68], [0.12, 16.91, 28.2], [0.26, 16.96, 38.24], [6.59, 14.81, 36.86], [5.29, 16.96, 34.88], [4.0, 14.82, 33.26], [6.54, 14.84, 31.64], [5.31, 16.89, 29.65], [3.98, 14.82, 28.25], [4.06, 1.93, 38.24], [2.79, 21.26, 36.86], [1.49, 1.93, 34.88], [0.21, 21.26, 33.26], [2.65, 21.26, 31.66], [1.45, 1.95, 29.61], [0.06, 21.2, 28.39], [0.26, 21.25, 38.24], [6.59, 19.11, 36.86], [5.29, 21.26, 34.88], [4.0, 19.11, 33.26], [6.48, 19.09, 31.67], [5.19, 21.26, 29.8], [3.9, 19.09, 28.51], [4.06, 6.22, 38.24], [2.79, 4.08, 36.86], [1.49, 6.23, 34.88], [0.21, 4.08, 33.26], [2.69, 4.09, 31.59], [1.5, 6.2, 29.59], [0.16, 4.09, 28.21], [0.26, 4.08, 38.24], [6.59, 1.93, 36.86], [5.29, 4.08, 34.88], [4.0, 1.94, 33.26], [6.5, 1.96, 31.65], [5.26, 4.09, 29.58], [3.91, 1.85, 28.26], [4.06, 10.52, 38.24], [2.79, 8.37, 36.86], [1.49, 10.52, 34.88], [0.21, 8.38, 33.26], [2.66, 8.36, 31.67], [1.33, 10.59, 29.81], [0.08, 8.49, 28.44], [0.26, 8.37, 38.24], [6.59, 6.22, 36.86], [5.29, 8.38, 34.88], [4.0, 6.23, 33.26], [6.48, 6.18, 31.62], [5.21, 8.34, 29.75], [3.95, 6.23, 28.23], [0.26, 12.66, 38.24], [6.59, 10.52, 36.86], [5.29, 12.67, 34.88], [4.0, 10.52, 33.26], [6.45, 10.53, 31.68], [5.28, 12.77, 29.71], [3.89, 10.58, 28.59]], "largest_force_eV_per_A": 0.025}, "notes_on_the_results": {"warnings": ["La₂Hf₂O₇'s bare levels, and so the dipole, are those of its partly filled plane, and may be far from a real surface's. So may the line-up, where the crystals hardly bond."]}, "run_times": ["structure search with the learned potential PET-MAD and D3 (290 atoms): 726 s on 16 vCPUs (AMD EPYC).", "r²SCAN+rVV10 potentials and edges of a bulk crystal in our DFT code (22 atoms): 9 s on 16 vCPUs (AMD EPYC).", "HSE06 band edges of a bulk crystal in our DFT code (22 atoms): 20 s on 60 vCPUs (AMD EPYC).", "r²SCAN+rVV10 relaxation of a slab in our DFT code, 3 runs (70 to 290 atoms): 109 to 2,941 s each on 16 vCPUs (AMD EPYC, Intel Xeon).", "r²SCAN+rVV10 single point of a slab in our DFT code (290 atoms): 572 s on 60 vCPUs (AMD EPYC).", "r²SCAN+rVV10 single point of a slab in our DFT code, 2 runs (70 to 220 atoms): 65 to 438 s each on 16 vCPUs (AMD EPYC)."]}